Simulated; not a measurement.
{"formula": "Ca5Rh2Ag", "space_group": "I4/mcm", "property": "Bader charges", "method": {"name": "r²SCAN, with Bader's analysis of the density", "program": "our DFT code", "known_error": "In our tests on over 100 crystals, our DFT code's and VASP's mean charges of an element differed by 0.01 e in the median, and by about 0.3 e at most, in perchlorates, where our DFT code's match a calculation with all the electrons."}, "notes": ["A Bader charge is not an oxidation state: in a salt it's usually smaller, and in an alloy it also counts how the atoms share the space.", "Our own script averages the atoms' charges, and gives any maximum of the density on a bond between two like atoms of a non-metal or metalloid to those atoms.", "Electrons between the atoms, as in an electride, count as an atom's unless the density has a maximum there."], "structure": {"cell": {"a": 7.724, "c": 14.189}, "sites": [["Ca", "4c", 0, 0, 0], ["Ca", "16l", 0.1678, 0.6678, 0.1335], ["Rh", "8h", 0.3766, 0.8766, 0], ["Ag", "4a", 0, 0, 0.25]], "relaxed_in": "r²SCAN", "starting_structure": "a guess, made by putting other elements into another crystal's structure, and relaxing or resizing it with learned potentials"}, "values": {"mean_charges_e": {"Ca": 1.23, "Rh": -2.13, "Ag": -1.88}, "mean_basin_volumes_Å3": {"Ca": 16.9, "Rh": 38.7, "Ag": 49.9}}, "ground_state": {"method": "r²SCAN", "program": "our DFT code", "energy_above_hull_meV_per_atom": 0, "magnetic_order": "none"}, "run_times": {"this_property": ["Our DFT code, r²SCAN single point with Bader charges (16 atoms, 245 k-points): 17 s on 16 vCPUs (AMD EPYC)."]}}